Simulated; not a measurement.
{"formula": "Na4TcO5", "space_group": "P-1", "property": "effective masses", "method": {"name": "r²SCAN without spin–orbit coupling or phonons, as the bare bands' conductivity masses, averaged over each edge's carriers at 300 K", "program": "Our DFT code and BoltzTraP2 26.3.1"}, "notes": ["A carrier's mass is the harmonic mean over directions.", "The distance to the next band is the least at one k-point, among the states within 0.1 eV of the edge.", "The moments are held in their order, which a real crystal may have lost at 300 K. Another order, even of nearly the same energy, can halve or double a heavy mass.", "Values are capped at 50 mₑ. A heavier mass is only rough, and the interpolation's noise can make it far too light.", "The remaining notes are on the crystal's structure and ground state.", "r²SCAN can choose the wrong magnetic order, or give one to a crystal that really has none."], "caution": "Some of these results are doubtful; see the notes after them.", "structure": {"cell": {"a": 5.584, "b": 5.612, "c": 8.432, "alpha": 101.84, "beta": 109.07, "gamma": 101.41}, "sites": [["Na", "1a", 0, 0, 0], ["Na", "1g", 0, 0.5, 0.5], ["Na", "2i", 0.2008, 0.0012, 0.401], ["Na", "2i", 0.2065, 0.4843, 0.9052], ["Na", "2i", 0.3891, 0.4961, 0.2959], ["Tc", "2i", 0.3977, 0.9957, 0.7949], ["O", "2i", 0.0761, 0.7825, 0.7651], ["O", "2i", 0.2362, 0.2086, 0.678], ["O", "2i", 0.2677, 0.7923, 0.1528], ["O", "2i", 0.4019, 0.7783, 0.5914], ["O", "2i", 0.4164, 0.1977, 0.0377]], "relaxed_in": "r²SCAN", "starting_structure": "a guess, made by putting other elements into another crystal's structure, and relaxing or resizing it with learned potentials"}, "values": {"electron_mass_mₑ": 14, "electron_masses_by_direction_mₑ": {"at 16° from a": 5.5, "at 5° from b": 33, "normal to the ab plane": "over 50"}, "electron_density_of_states_mass_mₑ": 12, "effective_density_of_conduction_states_at_300_K_per_cm3": 1.1e+21, "distance_to_the_next_conduction_band_of_its_spin_eV": 0.0, "hole_mass_mₑ": "over 50", "hole_masses_by_direction_mₑ": {"at 5° from b": 29, "at 7° from a": "over 50", "normal to the ab plane": "over 50"}, "hole_density_of_states_mass_mₑ": 20, "effective_density_of_valence_states_at_300_K_per_cm3": 2.3e+21, "distance_to_the_next_valence_band_of_its_spin_eV": 0.0}, "ground_state": {"method": "r²SCAN", "program": "our DFT code", "energy_above_hull_meV_per_atom": 0, "magnetic_order": "antiferromagnetic", "kind_of_order_is_decided_in_this_method": false}, "notes_on_the_results": {"notes": ["Electrons: 5.47 mₑ at 16° from a, 32.7 at 5° from b and 300 normal to the ab plane, with a harmonic mean of 13.8. Their density-of-states mass, with all bands and valleys, is 12.4 mₑ. At the edge's own wavevector, the next band of its spin lies 0.03 eV higher. Among the states within 0.1 eV of the edge, that vertical distance falls to zero.", "Holes: 28.6 mₑ at 5° from b, 85 at 7° from a and 1300 normal to the ab plane, with a harmonic mean of 63. Their density-of-states mass, with all bands and valleys, is 20.3 mₑ. At the edge's own wavevector, the next band of its spin lies 0.05 eV lower. Among the states within 0.1 eV of the edge, that vertical distance falls to zero.", "The gap of these bands, 0.50 eV, is well under HSE06's, 1.88, but HSE06 can overstate the gaps of such compounds, so either may be the nearer.", "The real crystal may be a metal, without these band edges.", "The magnetic cell is twice as large as the crystal's primitive cell. That folds the bands, so the next band can be the same one, brought from another wavevector.", "The remaining notes are on the crystal's structure and ground state.", "An estimate puts this formula's other structure higher. It rests on a stored DFT result in VASP's r²SCAN, shifted by a fit to the scale of our DFT code's r²SCAN. Only the shift depends on a structure that a learned potential relaxed.", "Without a U, the gap in r²SCAN of a compound with moments on an open d shell can be several times too narrow."], "on_the_method": {"known_error": "We have no test on magnets or on bands as narrow as its electrons' and holes', whose masses depend strongly on the functional, and whose real carriers often hop as small polarons."}}, "run_times": {"this_property": ["Our DFT code, r²SCAN single point with band energies, 5 runs (40 atoms, 96 k-points, spin-polarised): from 75 s (bands at 68 k-points) to 9.1 min (bands at 320 k-points) on 16 vCPUs, summing to 19 min.", "BoltzTraP2, band interpolation and Boltzmann transport (40 atoms, 16 bands, 324 irreducible k-points): 5 s on 4 vCPUs (AMD EPYC).", "Together these used 5.1 vCPU-hours."]}}